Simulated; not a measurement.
{"subject": "Diffusion of N along the Σ3 (111)[1-10] symmetric tilt boundary of Ir (fcc)", "series": ["Solutes and the host's own atoms diffusing along the Σ3 (111)[1-10] symmetric tilt boundary of Ir (fcc), in which the moving element changes", "Diffusion of N along grain boundaries of Ir (fcc), in which the boundary changes", "Diffusion of N along the Σ3 (111)[1-10] symmetric tilt boundary of metals, in which the host changes"], "method": "Plane-wave PAW r²SCAN, at a cutoff of 570 eV, with no spin–orbit coupling, zero-point energy, tunnelling or entropy. The periodic cell has 144 sites and one defect, 9.4 Å from its images. Its size is fixed, as are the atoms at its second boundary, 13.3 Å away. The perfect crystal's cell has 108 sites, and meshes that are about as dense. A learned potential proposed the defect's forms and the hops between them, some of several atoms at once, within about 4.5 Å of the boundary. An optimiser of ours then relaxed on r²SCAN's forces the forms that might be lowest, and the forms and saddles of the lowest routes, aiming at 0.03 eV/Å, on 6 k-points and with a Gaussian smearing of 0.25 eV. Those runs had no spin. Hops in which atoms pass from site to site in a ring round the cell were left out. Each relaxed hop was traced from end to end, in steps that move no atom by more than about 1 Å, so a short one may have no points but its ends and its top. No frequencies were calculated. Each energy is a single point on 30 k-points, with a search for lower electronic states, extrapolated from a smearing of 0.15 eV. There the program solves a few k-points and interpolates to the rest, and the search's trials take a coarser mesh. The other methods are such single points on r²SCAN's deciding structures, on 30 k-points, scaled to their own volume of Ir: PBEsol (480 eV, lengths × 0.9959) and RPBE (480 eV, lengths × 1.011). Lengths, charges and moments are r²SCAN's. A route is a chain of hops that carries N on without end, at least partly along the named direction, and its migration barrier is its highest point over that defect's lowest form. Each activation energy counts from the lowest state in its own cell, so where the boundary binds the mover it can have a higher one than the crystal and still carry more. An activation energy adds the cost of forming that defect from the lowest state of N in the same cell, with the host's atoms taken from or given to the perfect crystal. N was made to travel only as an interstitial.", "known_errors": "In random cases without a gap, a second search, twice as hard and on another potential, changed the easiest direction's value by 0.03 eV on average (2% of the mean value), and by over 0.1 eV in 4 of 32, and the other direction's by 0.02 eV on average (1% of the mean value), and by over 0.1 eV in 3 of 32. In tests, mostly of metals' grain boundaries, a new search in a cell of about twice the area changed the easiest direction's value by 0.15 eV on average (8% of the mean value), and by over 0.1 eV in 7 of 12, and the other direction's by 0.13 eV on average (6% of the mean value), and by over 0.1 eV in 3 of 11. One ordered boundary or interface at 0 K isn't a real one, which is more disordered and has many routes.", "lab_check": "This sort missed its lab check, of activation energies in metals. Differences between guests in one metal were off by 0.41 eV, or 148% of their measured size. Differences between metals' self-diffusion were off by 0.50 eV, or 54% of their measured size. Most guests' measurements are of the triple product, which includes segregation, and were compared with the route's top over the guest in the perfect crystal. The median of three of our higher-energy boundaries stood for a polycrystal. Each was taken in its easiest direction, though a real polycrystal needs the harder ones too.", "clean_boundary": {"method": "r²SCAN", "crystal": "fcc", "sigma": 3, "disorientation_deg": 60.0, "excess_volume_A": 0.0, "work_of_separation_J_m2": 4.87, "roomiest_hole_radius_A": 1.93, "roomiest_hole_radius_in_the_bulk_A": 1.92, "repeat_in_coincidence_cells": 1, "found_by": "A search of 3,887 trials on interatomic potentials, ranked by the learned PET-MAD, varied the grains' slide, the boundary's number of atoms and its repeat, at the crystal's composition. r²SCAN relaxed the lowest candidates, and this is the lowest of those that ended soundly, or the simplest that ties with it."}, "in_the_perfect_crystal": [{"defect": "N on a site", "searched": {"PET-MAD": {"starts": 5, "forms": 1}, "r²SCAN": {"forms": 1}}, "forms": [{"form": "A", "N": {"neighbours_A": {"Ir": [1.96, 1.96, 1.96]}, "next_atom_beyond_those_A": 2.94, "Voronoi_volume_A3": 13.2, "from_the_nearest_Ir_site_A": 1.08, "Bader_charge_e": -0.76}, "over_the_lowest_form_eV": {"r²SCAN": 0.0}}], "lowest_form_over_the_lowest_state_of_N_here_eV": {"r²SCAN": 0.93, "PBEsol": 0.96, "RPBE": 0.81}}, {"defect": "N as an interstitial", "searched": {"PET-MAD": {"starts": 23, "forms": 2, "paths": 8}, "r²SCAN": {"forms": 2, "paths": 1}}, "forms": [{"form": "A", "N": {"neighbours_A": {"Ir": [1.9, 1.9, 1.9, 1.9]}, "next_atom_beyond_those_A": 3.2, "Voronoi_volume_A3": 10.3, "Bader_charge_e": -0.93}, "over_the_lowest_form_eV": {"r²SCAN": 0.0}}, {"form": "B", "N": {"neighbours_A": {"Ir": [2.04, 2.04, 2.04, 2.04, 2.04, 2.04]}, "next_atom_beyond_those_A": 3.37, "Voronoi_volume_A3": 8.5, "Bader_charge_e": -1.0}, "over_the_lowest_form_eV": {"r²SCAN": 1.35}}], "lowest_form_over_the_lowest_state_of_N_here_eV": {"r²SCAN": 0.0, "PBEsol": 0.0, "RPBE": 0.0}, "main_hops": [{"hop": 1, "between_forms": ["A", "B"], "atoms_that_move_A": [["N", 1.67]], "N_at_the_top": {"neighbours_A": {"Ir": [1.84, 1.84, 1.89]}, "next_atom_beyond_those_A": 2.37, "Voronoi_volume_A3": 9.4, "Bader_charge_e": -0.89}, "top_over_its_two_ends_eV": {"r²SCAN": [2.26, 0.91]}, "top_over_the_lowest_form_eV": {"r²SCAN": 2.26}}], "lowest_route_in_any_direction": {"hops_in_a_repeat": 2, "repeat_A": 2.72, "highest_hop": 1, "migration_barrier_eV": {"r²SCAN": 2.26, "PBEsol": 2.1, "RPBE": 2.01}}}], "at_the_boundary": [{"defect": "N on a site", "searched": {"PET-MAD": {"starts": 15, "forms": 4}, "r²SCAN": {"forms": 4}}, "forms": [{"form": "A", "N": {"height_A": 0.37, "neighbours_A": {"Ir": [1.96, 1.96, 1.97]}, "next_atom_beyond_those_A": 2.73, "Voronoi_volume_A3": 13.1, "from_the_nearest_Ir_site_A": 1.04, "Bader_charge_e": -0.76}, "over_the_lowest_form_eV": {"r²SCAN": 0.0}}], "lowest_form_over_the_lowest_state_of_N_here_eV": {"r²SCAN": 0.8, "PBEsol": 0.84, "RPBE": 0.7}}, {"defect": "N as an interstitial", "searched": {"PET-MAD": {"starts": 44, "forms": 6, "paths": 42}, "r²SCAN": {"forms": 5, "paths": 1, "further_tops_looked_at": 3}}, "forms": [{"form": "A", "N": {"height_A": 1.64, "neighbours_A": {"Ir": [1.9, 1.91, 1.91, 1.91]}, "next_atom_beyond_those_A": 3.18, "Voronoi_volume_A3": 10.3, "Bader_charge_e": -0.93}, "over_the_lowest_form_eV": {"r²SCAN": 0.0}}, {"form": "B", "N": {"height_A": 3.84, "neighbours_A": {"Ir": [1.9, 1.91, 1.91, 1.91]}, "next_atom_beyond_those_A": 3.17, "Voronoi_volume_A3": 10.3, "Bader_charge_e": -0.93}, "over_the_lowest_form_eV": {"r²SCAN": 0.0}}, {"form": "C", "N": {"height_A": 2.79, "neighbours_A": {"Ir": [1.9, 1.91, 1.91, 1.91]}, "next_atom_beyond_those_A": 3.18, "Voronoi_volume_A3": 10.3, "Bader_charge_e": -0.93}, "over_the_lowest_form_eV": {"r²SCAN": 0.07}}, {"form": "D", "N": {"height_A": 0.64, "neighbours_A": {"Ir": [1.88, 1.91, 1.91, 1.91]}, "next_atom_beyond_those_A": 2.93, "Voronoi_volume_A3": 10.0, "Bader_charge_e": -0.91}, "over_the_lowest_form_eV": {"r²SCAN": 0.26}}, {"form": "E", "N": {"height_A": 1.01, "neighbours_A": {"Ir": [2.01, 2.02, 2.02, 2.09, 2.09, 2.1]}, "next_atom_beyond_those_A": 3.32, "Voronoi_volume_A3": 8.7, "Bader_charge_e": -1.02}, "over_the_lowest_form_eV": {"r²SCAN": 1.24}}], "lowest_form_over_the_lowest_state_of_N_here_eV": {"r²SCAN": 0.0, "PBEsol": 0.0, "RPBE": 0.0}, "main_hops": [{"hop": 1, "between_forms": ["E", "D"], "atoms_that_move_A": [["N", 1.6]], "N_at_the_top": {"height_A": 0.81, "neighbours_A": {"Ir": [1.85, 1.86, 1.88]}, "next_atom_beyond_those_A": 2.46, "Voronoi_volume_A3": 9.6, "Bader_charge_e": -0.89}, "top_over_its_two_ends_eV": {"r²SCAN": [0.78, 1.76]}, "top_over_the_lowest_form_eV": {"r²SCAN": 2.02}}], "lowest_route_along_[1-10]": {"hops_in_a_repeat": 2, "repeat_A": {"[1-10]": 1.36, "[11-2]": 2.36}, "highest_hop": 1, "migration_barrier_eV": {"r²SCAN": 2.02, "PBEsol": 1.9, "RPBE": 1.8}}, "lowest_route_along_[11-2]": {"hops_in_a_repeat": 2, "repeat_A": {"[1-10]": 1.36, "[11-2]": 2.36}, "highest_hop": 1, "migration_barrier_eV": {"r²SCAN": 2.02, "PBEsol": 1.9, "RPBE": 1.8}}}], "result": {"in the perfect crystal": {"carried_in_r²SCAN_by": "N as an interstitial", "activation_energy_eV": {"r²SCAN": 2.26, "PBEsol": 2.1, "RPBE": 2.01}}, "along [1-10]": {"carried_in_r²SCAN_by": "N as an interstitial", "activation_energy_eV": {"r²SCAN": 2.02, "PBEsol": 1.9, "RPBE": 1.8}}, "along [11-2]": {"carried_in_r²SCAN_by": "N as an interstitial", "activation_energy_eV": {"r²SCAN": 2.02, "PBEsol": 1.9, "RPBE": 1.8}}, "segregation_energy_eV_negative_if_bound": {"r²SCAN": -0.08, "PBEsol": -0.09, "RPBE": -0.07}, "easiest_top_over_the_lowest_state_in_the_perfect_crystal_eV": {"r²SCAN": 1.93, "PBEsol": 1.82, "RPBE": 1.73}, "easiest_direction_less_the_perfect_crystal_eV": {"r²SCAN": -0.25, "PBEsol": -0.2, "RPBE": -0.21}, "agreement": "The methods agree on the sign. In r²SCAN, PBEsol and RPBE the activation energy is lower along the boundary. They span 0.05 eV, or 20% of the largest.", "with_the_segregation_energy_counted": {"about": "That difference plus the segregation energy is the change in the activation energy of the flux of N, while it's dilute and in equilibrium with the perfect crystal. A strongly bound one soon fills its sites, and then gains less.", "easiest_direction_less_the_perfect_crystal_eV": {"r²SCAN": -0.33, "PBEsol": -0.29, "RPBE": -0.28}, "agreement": "The methods agree on the sign. In r²SCAN, PBEsol and RPBE that flux has a lower activation energy along the boundary. They span 0.05 eV, or 15% of the largest."}, "log10_rates": {"about": "The common logarithm of (kT/h) exp(−E/kT), per second, with that activation energy as E. The prefactor is assumed, and entropies and correlation are left out, so it may be off by a few powers of ten.", "at_100_C": {"easiest direction": {"r²SCAN": -14.4, "PBEsol": -12.8, "RPBE": -11.4, "spread": 3.0}, "perfect crystal": {"r²SCAN": -17.6, "PBEsol": -15.5, "RPBE": -14.3, "spread": 3.3}}, "at_400_C": {"easiest direction": {"r²SCAN": -2.0, "PBEsol": -1.1, "RPBE": -0.3, "spread": 1.7}, "perfect crystal": {"r²SCAN": -3.8, "PBEsol": -2.6, "RPBE": -1.9, "spread": 1.9}}}}, "structures": {"of": "N as an interstitial, at the boundary, relaxed in r²SCAN", "cell_A": [[8.1564, -4.7091, 0.0], [8.1564, 4.7091, 0.0], [0.0, 0.0, 26.646]], "boundary_at_z_A": 13.32, "symbols": "Ir Ir Ir Ir Ir Ir Ir Ir Ir Ir Ir Ir Ir Ir Ir Ir Ir Ir Ir Ir Ir Ir Ir Ir Ir Ir Ir Ir Ir Ir Ir Ir Ir Ir Ir Ir Ir Ir Ir Ir Ir Ir Ir Ir Ir Ir Ir Ir Ir Ir Ir Ir Ir Ir Ir Ir Ir Ir Ir Ir Ir Ir Ir Ir Ir Ir Ir Ir Ir Ir Ir Ir Ir Ir Ir Ir Ir Ir Ir Ir Ir Ir Ir Ir Ir Ir Ir Ir Ir Ir Ir Ir Ir Ir Ir Ir Ir Ir Ir Ir Ir Ir Ir Ir Ir Ir Ir Ir Ir Ir Ir Ir Ir Ir Ir Ir Ir Ir Ir Ir Ir Ir Ir Ir Ir Ir Ir Ir Ir Ir Ir Ir Ir Ir Ir Ir Ir Ir Ir Ir Ir Ir Ir Ir N", "lowest_form_A": [[0.68, 1.18, 0.0], [3.4, 1.18, 0.0], [4.76, 3.53, 0.0], [4.76, -1.18, 0.0], [6.12, 1.18, 0.0], [7.48, 3.53, 0.0], [7.48, -1.18, 0.0], [8.84, 1.18, 0.0], [10.2, 3.53, 0.0], [10.2, -1.18, 0.0], [11.56, 1.18, 0.0], [14.27, 1.18, 0.0], [2.04, 0.39, 2.22], [2.04, 1.96, 4.43], [0.67, 1.18, 6.63], [2.02, 0.41, 8.83], [2.02, 1.99, 11.09], [0.68, 1.18, 13.33], [2.04, 1.97, 15.57], [2.03, 0.4, 17.8], [0.68, 1.18, 20.01], [2.04, 1.96, 22.22], [2.04, 0.39, 24.42], [4.76, 0.39, 2.22], [4.76, 1.96, 4.42], [3.4, 1.18, 6.64], [4.76, 0.4, 8.86], [4.76, 1.96, 11.09], [3.4, 1.18, 13.34], [4.76, 1.96, 15.57], [4.76, 0.4, 17.79], [3.4, 1.18, 20.0], [4.76, 1.96, 22.22], [4.76, 0.39, 24.42], [6.12, 2.75, 2.22], [6.12, 4.32, 4.43], [4.76, 3.52, 6.63], [6.12, 2.74, 8.87], [6.13, 4.28, 11.09], [4.76, 3.52, 13.33], [6.12, 4.32, 15.57], [6.12, 2.75, 17.78], [4.76, 3.53, 20.01], [6.12, 4.32, 22.22], [6.12, 2.75, 24.42], [6.12, -1.96, 2.22], [6.12, -0.39, 4.43], [4.76, -1.18, 6.65], [6.12, -1.96, 8.86], [6.31, -0.28, 11.02], [4.76, -1.18, 13.59], [6.15, -0.38, 15.62], [6.12, -1.96, 17.79], [4.76, -1.18, 20.0], [6.12, -0.39, 22.22], [6.12, -1.96, 24.42], [7.48, 0.39, 2.22], [7.48, 1.96, 4.43], [6.12, 1.18, 6.64], [7.5, 0.41, 8.83], [7.5, 1.99, 11.09], [6.12, 1.18, 13.34], [7.48, 1.97, 15.57], [7.49, 0.4, 17.8], [6.12, 1.18, 20.0], [7.48, 1.96, 22.22], [7.48, 0.39, 24.42], [8.84, 2.75, 2.22], [8.84, 4.32, 4.43], [7.48, 3.53, 6.65], [8.84, 2.75, 8.87], [8.8, 4.32, 11.09], [7.48, 3.53, 13.32], [8.84, 4.31, 15.57], [8.84, 2.75, 17.78], [7.48, 3.53, 20.0], [8.84, 4.32, 22.22], [8.84, 2.75, 24.42], [8.84, -1.96, 2.22], [8.84, -0.39, 4.43], [7.48, -1.18, 6.64], [8.83, -1.96, 8.87], [8.88, -0.39, 11.09], [7.48, -1.18, 13.34], [8.84, -0.4, 15.57], [8.84, -1.96, 17.78], [7.48, -1.18, 20.0], [8.84, -0.39, 22.22], [8.84, -1.96, 24.42], [10.2, 0.39, 2.22], [10.2, 1.96, 4.42], [8.85, 1.18, 6.63], [10.2, 0.4, 8.87], [10.2, 1.96, 11.09], [8.85, 1.18, 13.33], [10.2, 1.96, 15.57], [10.2, 0.39, 17.78], [8.84, 1.18, 20.01], [10.2, 1.96, 22.22], [10.2, 0.39, 24.42], [11.56, 2.75, 2.22], [11.56, 4.32, 4.43], [10.19, 3.53, 6.64], [11.55, 2.74, 8.86], [11.37, 4.42, 11.02], [10.2, 3.53, 13.34], [11.52, 4.34, 15.62], [11.55, 2.74, 17.79], [10.2, 3.53, 20.0], [11.56, 4.32, 22.22], [11.56, 2.75, 24.42], [11.56, -1.96, 2.22], [11.56, -0.39, 4.43], [10.2, -1.18, 6.65], [11.56, -1.97, 8.87], [11.54, -0.43, 11.09], [10.2, -1.18, 13.32], [11.55, -0.39, 15.57], [11.56, -1.96, 17.78], [10.2, -1.18, 20.0], [11.56, -0.39, 22.22], [11.55, -1.96, 24.42], [12.92, 0.39, 2.22], [12.91, 1.96, 4.43], [11.56, 1.17, 6.64], [12.92, 0.36, 8.83], [12.92, 1.74, 11.02], [11.56, 1.18, 13.34], [12.92, 1.93, 15.62], [12.92, 0.38, 17.8], [11.56, 1.18, 20.0], [12.92, 1.96, 22.22], [12.91, 0.39, 24.42], [15.63, 0.39, 2.22], [15.63, 1.96, 4.42], [14.27, 1.17, 6.64], [15.63, 0.4, 8.87], [15.63, 1.96, 11.09], [14.28, 1.18, 13.34], [15.63, 1.96, 15.57], [15.64, 0.39, 17.78], [14.28, 1.18, 20.0], [15.63, 1.96, 22.22], [15.63, 0.39, 24.42], [4.76, -1.18, 11.68]], "top_of_the_easiest_route_A": [[0.68, 1.18, 0.0], [3.4, 1.18, 0.0], [4.76, 3.53, 0.0], [4.76, -1.18, 0.0], [6.12, 1.18, 0.0], [7.48, 3.53, 0.0], [7.48, -1.18, 0.0], [8.84, 1.18, 0.0], [10.2, 3.53, 0.0], [10.2, -1.18, 0.0], [11.56, 1.18, 0.0], [14.27, 1.18, 0.0], [2.04, 0.39, 2.22], [2.04, 1.96, 4.42], [0.68, 1.17, 6.64], [2.04, 0.39, 8.86], [2.04, 1.96, 11.07], [0.68, 1.21, 13.29], [2.05, 1.96, 15.57], [2.07, 0.41, 17.82], [0.68, 1.18, 20.01], [2.04, 1.96, 22.22], [2.04, 0.39, 24.42], [4.76, 0.39, 2.22], [4.76, 1.96, 4.42], [3.4, 1.17, 6.64], [4.78, 0.4, 8.84], [4.76, 1.96, 11.06], [3.4, 1.18, 13.31], [4.76, 1.96, 15.56], [4.76, 0.39, 17.78], [3.41, 1.19, 20.02], [4.76, 1.96, 22.23], [4.76, 0.39, 24.43], [6.12, 2.75, 2.22], [6.12, 4.32, 4.42], [4.76, 3.53, 6.64], [6.12, 2.74, 8.85], [6.09, 4.33, 11.02], [4.7, 3.52, 13.32], [6.12, 4.31, 15.56], [6.11, 2.75, 17.78], [4.76, 3.53, 20.0], [6.12, 4.32, 22.22], [6.12, 2.75, 24.42], [6.12, -1.96, 2.22], [6.12, -0.4, 4.42], [4.76, -1.18, 6.64], [6.12, -1.96, 8.86], [6.12, -0.4, 11.06], [4.83, -1.19, 13.32], [6.13, -0.41, 15.57], [6.12, -1.96, 17.78], [4.76, -1.18, 20.0], [6.12, -0.39, 22.22], [6.12, -1.96, 24.42], [7.48, 0.39, 2.22], [7.48, 1.96, 4.42], [6.12, 1.18, 6.63], [7.48, 0.38, 8.85], [7.48, 1.94, 11.04], [6.1, 1.14, 13.31], [7.44, 1.92, 15.61], [7.48, 0.39, 17.78], [6.12, 1.18, 20.0], [7.48, 1.96, 22.22], [7.48, 0.39, 24.42], [8.84, 2.75, 2.22], [8.84, 4.32, 4.42], [7.48, 3.53, 6.64], [8.84, 2.74, 8.86], [8.84, 4.3, 11.07], [7.26, 3.51, 13.17], [8.84, 4.35, 15.77], [8.84, 2.73, 17.84], [7.47, 3.53, 20.01], [8.84, 4.32, 22.22], [8.84, 2.75, 24.42], [8.84, -1.96, 2.22], [8.84, -0.4, 4.42], [7.48, -1.18, 6.64], [8.84, -1.97, 8.86], [8.84, -0.4, 11.06], [7.49, -1.18, 13.31], [8.84, -0.41, 15.57], [8.84, -1.96, 17.78], [7.48, -1.17, 20.0], [8.84, -0.4, 22.22], [8.84, -1.96, 24.43], [10.2, 0.39, 2.22], [10.2, 1.96, 4.42], [8.84, 1.17, 6.64], [10.2, 0.38, 8.85], [10.2, 1.94, 11.04], [8.84, 1.12, 13.3], [10.24, 1.92, 15.61], [10.2, 0.39, 17.78], [8.84, 1.17, 20.01], [10.2, 1.96, 22.22], [10.2, 0.39, 24.42], [11.56, 2.75, 2.22], [11.56, 4.32, 4.42], [10.2, 3.53, 6.64], [11.56, 2.74, 8.85], [11.58, 4.33, 11.02], [10.42, 3.51, 13.17], [11.56, 4.31, 15.56], [11.56, 2.75, 17.78], [10.2, 3.53, 20.01], [11.56, 4.32, 22.22], [11.55, 2.75, 24.42], [11.56, -1.96, 2.22], [11.55, -0.4, 4.42], [10.2, -1.18, 6.64], [11.55, -1.96, 8.86], [11.55, -0.4, 11.06], [10.18, -1.18, 13.31], [11.55, -0.41, 15.57], [11.56, -1.96, 17.78], [10.2, -1.17, 20.0], [11.56, -0.39, 22.22], [11.56, -1.96, 24.42], [12.92, 0.39, 2.22], [12.92, 1.96, 4.42], [11.55, 1.18, 6.63], [12.9, 0.4, 8.84], [12.92, 1.96, 11.06], [11.58, 1.14, 13.32], [12.92, 1.96, 15.56], [12.91, 0.39, 17.78], [11.56, 1.18, 20.0], [12.91, 1.96, 22.23], [12.91, 0.39, 24.42], [15.63, 0.39, 2.22], [15.63, 1.96, 4.42], [14.28, 1.17, 6.64], [15.63, 0.39, 8.86], [15.64, 1.96, 11.07], [14.27, 1.18, 13.31], [15.62, 1.96, 15.57], [15.6, 0.41, 17.82], [14.27, 1.19, 20.02], [15.63, 1.96, 22.22], [15.63, 0.39, 24.42], [8.84, 3.43, 14.13]]}, "run_times": ["search for forms and paths on the learned potential PET-MAD, 11 runs (108 to 145 atoms): 2 to 517 s each on 8 vCPUs (AMD EPYC, Intel Xeon).", "search for forms and paths on the learned potential PET-MAD (145 atoms): 898 s on 16 vCPUs (AMD EPYC).", "r²SCAN relaxations of forms, paths and saddles in the DFT code, 8 runs (144 to 145 atoms): 302 to 1,606 s each on 16 vCPUs (AMD EPYC, Intel Xeon).", "r²SCAN single point, with a search for lower electronic states, in the DFT code, 5 runs (108 to 144 atoms): 39 to 73 s each on one H100.", "PBEsol stresses of the perfect crystal, for its lattice, in the DFT code (1 atoms): 5 s on 16 vCPUs (AMD EPYC).", "PBEsol single point, with a search for lower electronic states, in the DFT code, 8 runs (108 to 145 atoms): 26 to 42 s each on one H100.", "RPBE stresses of the perfect crystal, for its lattice, in the DFT code (1 atoms): 5 s on 16 vCPUs (AMD EPYC).", "RPBE single point, with a search for lower electronic states, in the DFT code, 8 runs (108 to 145 atoms): 23 to 43 s each on one H100.", "r²SCAN single point, with a search for lower electronic states, in the DFT code, 6 runs (145 atoms): 1,327 to 2,952 s each on 16 vCPUs (AMD EPYC, Intel Xeon, Intel Xeon 6975P-C).", "r²SCAN single point, with a search for lower electronic states, in the DFT code, 2 runs (108 to 144 atoms): 49 to 61 s each on one H200.", "r²SCAN relaxations of forms, paths and saddles in the DFT code, 4 runs (108 to 109 atoms): 293 to 2,140 s each on 8 vCPUs (AMD EPYC, Intel Xeon).", "PBEsol single point, with a search for lower electronic states, in the DFT code (108 atoms): 20 s on one H200.", "RPBE single point, with a search for lower electronic states, in the DFT code (108 atoms): 27 s on one H200."]}